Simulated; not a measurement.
{"formula": "Ba2AuAl7", "space_group": "P4mm", "property": "plasma frequency and Fermi velocity", "method": {"name": "r²SCAN", "program": "The DFT code and BoltzTraP2 26.3.1", "known_error": "In our tests on 28 metals, its plasma frequencies missed the measured ones by 13% in the median and were mostly too high, most of all in the magnets Fe and FeSn, at 1.7 and 2.6 times the measured."}, "notes": ["BoltzTraP2 interpolated the bands from 1440 irreducible k-points. The sums over the Fermi surface are at 300 K, without spin–orbit coupling. The plasma frequency is Drude's, unscreened. All electrons are taken to have one mean free path λ, which isn't calculated. Correlations that make electrons heavier are left out."], "caution": "Some of these results are doubtful; see the notes after them.", "values": {"plasma_frequency_eV": 3.7, "rms_fermi_velocity_1e5_m_per_s": 5.99, "resistivity_times_mean_free_path_1e-16_ohm_m2": 23.0, "lowest_plasma_frequency_eV": 3.09, "highest_plasma_frequency_eV": 3.97, "resistivity_times_mean_free_path_along_best_axis_1e-16_ohm_m2": 19.8, "resistivity_times_mean_free_path_along_worst_axis_1e-16_ohm_m2": 34.0}, "structure": {"cell": {"a": 4.529, "c": 11.325}, "sites": [["Ba", "1a", 0, 0, 0], ["Ba", "1b", 0.5, 0.5, 0.4991], ["Au", "1a", 0, 0, 0.3688], ["Al", "1a", 0, 0, 0.6044], ["Al", "1b", 0.5, 0.5, 0.1157], ["Al", "1b", 0.5, 0.5, 0.8749], ["Al", "2c", 0.5, 0, 0.2511], ["Al", "2c", 0.5, 0, 0.7431]], "relaxed_in": "r²SCAN", "starting_structure": "a guess, made by putting other elements into another crystal's structure, and relaxing or resizing it with learned potentials"}, "ground_state": {"method": "r²SCAN", "program": "dft", "energy_above_hull_meV_per_atom": 0, "magnetic_order": "none"}, "notes_on_the_results": {"notes": ["The plasma frequency is 3.97 eV in the ab plane and 3.09 along c, with a root mean square of 3.70.", "The resistivity times λ is 19.8 × 10⁻¹⁶ Ω m² in the ab plane and 34.0 along c, with a harmonic mean of 23.0.", "A check of the slopes at some points suggests that the interpolation makes the plasma frequency about 4% too low.", "The remaining notes are on the crystal's structure and ground state.", "Learned potentials relaxed some other structures of this formula and put them higher, and DFT didn't calculate them, so one may still be lower."]}, "run_times": {"this_property": ["r²SCAN single point with band energies (10 atoms, 196 k-points, bands at 42 k-points): 10 s on 4 vCPUs (AMD EPYC).", "r²SCAN single point with band energies, 8 runs (10 atoms, 196 k-points): from 11 s (bands at 93 k-points) to 76 s (bands at 1,440 k-points) on 16 vCPUs, summing to 3.7 min.", "BoltzTraP2, band interpolation and Boltzmann transport, 5 runs (10 atoms, 5 bands): from 5 s (42 irreducible k-points) to 23 s (1,440 irreducible k-points) on 4 vCPUs (AMD EPYC), summing to 47 s.", "Together these used 63 vCPU-minutes."]}}